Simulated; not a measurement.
{"series": "Wet etching by H₂O₂ with HF, as an oxidant, with 3 further water molecules: Si–H, with SiH₃ or OSiH₃ on the centre", "what_changes": "the number of OSiH₃ groups on the centre", "about": "These values are gathered from the members' own records, and the series may have further members that aren't given here. A pair of members is compared in the methods that have both. The methods disagree on it if two put it in opposite orders, each by more than any stated margin, and it's otherwise too close to tell if one is within that margin. Signs are counted likewise. A percentage is null where the mean size is within the margin. Agreement between methods doesn't show that they're right.", "quantities": [{"quantity": "the free-energy barrier at 25 °C, in kJ/mol, as the largest rise from the separate reactants, their complex or an intermediate", "methods_and_checks": ["Each cluster is a free molecule, whose name gives the bond that breaks after a dash, or as atoms 1 and 2 of its SMILES, and one step's rate isn't a film's etch rate. The functionals' values are def2-TZVPD single points by PySCF 2.15.1, in SMD water unless another continuum is named, on B3LYP-D4's structures, which a learned potential proposed, and with B3LYP-D4's vibrations. Any CCSD(T) is Psi4 1.11's DLPNO, with MP2's correction to the basis limit and ωB97M-V's solvation. The separate reactants are the cluster alone, and the etchant with its waters, each at 1 mol/L but for water, which is pure. Every method's barrier is along the path whose top is the lowest found by ωB97M-V, though it may start from a minimum beside that path, and every method's highest free energy is on that same path, which needn't be the lowest by the other methods. These calculations missed their check against measurements. ωB97M-V's barriers are 13 kJ/mol (17%) off on average for molecules in water, and order 49 of 53 clearly different pairs rightly, but its differences are about as far off as the measured ones are large. Against films' etch rates it's 27 kJ/mol (30%) off for Si, Ge and their compounds, and 44 (54%) too low for metals' oxides. It orders only 24 of 35 clear pairs of films rightly, and wrongly makes nitride faster than silica in dilute HF, and Ge slower than Si in H₂O₂.", "In our oxidations by peroxides, ωB97M-V is on average 14 kJ/mol (about 12% of the barrier) above CCSD(T) at 100 highest saddles whose O–O is over 1.7 Å, by up to 49, but on average level with it at 292 shorter ones. So a barrier with a long O–O is probably too high, and its choice between two mechanisms with unlike O–O lengths is unreliable.", "The products' complex is the lowest oxidised form that was found, which may lie further steps beyond the last saddle.", "The etchant's parts start together, and the cost of bringing them together from a dilute bath is left out."], "members": [{"member": "Si(SiH₃)₃–H", "note": "Oxidation in one step. Its zero leaves out the coming together of HF and H₂O₂ from a dilute bath, whose free energy is +10 kJ/mol by ωB97M-V at 1 mol/L, from three waters round each. Its record lists a doubt.", "ωB97M-V": 146.0, "PBE0-D3(BJ)": 131.3, "LC-ωPBE-D3(BJ)": 164.2, "ωB97M-V in C-PCM": 152.8}, {"member": "Si(OSiH₃)(SiH₃)₂–H", "note": "Oxidation in several steps. Its zero leaves out the coming together of HF and H₂O₂ from a dilute bath, whose free energy is +10 kJ/mol by ωB97M-V at 1 mol/L, from three waters round each.", "ωB97M-V": 115.1, "PBE0-D3(BJ)": 89.5, "r²SCAN-D4": 69.1, "LC-ωPBE-D3(BJ)": 127.8, "ωB97M-V in C-PCM": 122.5}, {"member": "Si(OSiH₃)₂(SiH₃)–H", "note": "Oxidation in several steps. Its zero leaves out the coming together of HF and H₂O₂ from a dilute bath, whose free energy is +10 kJ/mol by ωB97M-V at 1 mol/L, from three waters round each.", "ωB97M-V": 130.0, "PBE0-D3(BJ)": 111.7, "r²SCAN-D4": 77.2, "LC-ωPBE-D3(BJ)": 144.9, "ωB97M-V in C-PCM": 136.0}, {"member": "Si(OSiH₃)₃–H", "note": "Oxidation in several steps. Its zero leaves out the coming together of HF and H₂O₂ from a dilute bath, whose free energy is +10 kJ/mol by ωB97M-V at 1 mol/L, from three waters round each.", "ωB97M-V": 129.5, "PBE0-D3(BJ)": 103.0, "r²SCAN-D4": 71.2, "LC-ωPBE-D3(BJ)": 142.8, "ωB97M-V in C-PCM": 134.5}]}, {"quantity": "the path's highest free energy above the separate reactants at 25 °C, in kJ/mol", "methods_and_checks": ["Each cluster is a free molecule, whose name gives the bond that breaks after a dash, or as atoms 1 and 2 of its SMILES, and one step's rate isn't a film's etch rate. The functionals' values are def2-TZVPD single points by PySCF 2.15.1, in SMD water unless another continuum is named, on B3LYP-D4's structures, which a learned potential proposed, and with B3LYP-D4's vibrations. Any CCSD(T) is Psi4 1.11's DLPNO, with MP2's correction to the basis limit and ωB97M-V's solvation. The separate reactants are the cluster alone, and the etchant with its waters, each at 1 mol/L but for water, which is pure. Every method's barrier is along the path whose top is the lowest found by ωB97M-V, though it may start from a minimum beside that path, and every method's highest free energy is on that same path, which needn't be the lowest by the other methods. These calculations missed their check against measurements. ωB97M-V's barriers are 13 kJ/mol (17%) off on average for molecules in water, and order 49 of 53 clearly different pairs rightly, but its differences are about as far off as the measured ones are large. Against films' etch rates it's 27 kJ/mol (30%) off for Si, Ge and their compounds, and 44 (54%) too low for metals' oxides. It orders only 24 of 35 clear pairs of films rightly, and wrongly makes nitride faster than silica in dilute HF, and Ge slower than Si in H₂O₂.", "In our oxidations by peroxides, ωB97M-V is on average 14 kJ/mol (about 12% of the barrier) above CCSD(T) at 100 highest saddles whose O–O is over 1.7 Å, by up to 49, but on average level with it at 292 shorter ones. So a barrier with a long O–O is probably too high, and its choice between two mechanisms with unlike O–O lengths is unreliable.", "The products' complex is the lowest oxidised form that was found, which may lie further steps beyond the last saddle.", "The etchant's parts start together, and the cost of bringing them together from a dilute bath is left out."], "members": [{"member": "Si(SiH₃)₃–H", "ωB97M-V": 146.0, "PBE0-D3(BJ)": 131.3, "LC-ωPBE-D3(BJ)": 164.2, "ωB97M-V in C-PCM": 152.8}, {"member": "Si(OSiH₃)(SiH₃)₂–H", "ωB97M-V": 115.1, "PBE0-D3(BJ)": 89.5, "r²SCAN-D4": 69.1, "LC-ωPBE-D3(BJ)": 127.8, "ωB97M-V in C-PCM": 122.5}, {"member": "Si(OSiH₃)₂(SiH₃)–H", "ωB97M-V": 130.0, "PBE0-D3(BJ)": 111.7, "r²SCAN-D4": 77.2, "LC-ωPBE-D3(BJ)": 144.9, "ωB97M-V in C-PCM": 136.0}, {"member": "Si(OSiH₃)₃–H", "ωB97M-V": 129.5, "PBE0-D3(BJ)": 103.0, "r²SCAN-D4": 71.2, "LC-ωPBE-D3(BJ)": 142.8, "ωB97M-V in C-PCM": 134.5}]}]}